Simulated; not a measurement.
{"series": "Defects on a site of O in rutile SnO2, at the charge +2", "what_changes": "the guest", "about": "These values are gathered from the members' own records, and the series may have further members that aren't given here. A pair of members is compared in the methods that have both. The methods disagree on it if two put it in opposite orders, each by more than any stated margin, and it's otherwise too close to tell if one is within that margin. Signs are counted likewise. A percentage is null where the mean size is within the margin. Agreement between methods doesn't show that they're right.", "quantities": [{"quantity": "the relaxation volume with the Fermi level tied to the conduction band's edge, in Å³", "methods_and_checks": ["Plane-wave PAW DFT, from supercells' stresses, with each method on its own lattice. Against measurements, and as a share of their mean size, HSE06 missed the volumes of 12 dopants in Si, Ge, GaAs and diamond by 20% on average, the pressure shifts of 16 levels in Si, Ge, GaAs and InP by 19%, and the traceless dipoles of 6 defects in Si and diamond by 26%, with every clear sign right. Most of those levels' shifts are largely the band's own. No other host was checked, and so no oxide or nitride."], "members": [{"member": "C on a site of O", "HSE06": 23.7, "DD-r²SCAN": 22.7, "r²SCAN": 23.0}, {"member": "a vacancy of O", "HSE06": 19.0, "DD-r²SCAN": 18.4, "r²SCAN": 18.3}], "agreement": {"margin": 0.7, "all methods": {"on_each_member's_sign": {"agree": 2, "disagree": 0}, "on_each_pair's_order": {"agree": 1, "disagree": 0}}, "DD-r²SCAN against HSE06": {"on_each_member's_sign": {"agree": 2, "disagree": 0}, "on_each_pair's_order": {"agree": 1, "disagree": 0}, "mean_difference": -0.8, "mean_absolute_difference_as_percent_of_the_mean_size": 3.7, "mean_absolute_difference_in_changes_between_members_as_percent_of_their_mean_size": 8.5}, "r²SCAN against HSE06": {"on_each_member's_sign": {"agree": 2, "disagree": 0}, "on_each_pair's_order": {"agree": 1, "disagree": 0}, "mean_difference": -0.7, "mean_absolute_difference_as_percent_of_the_mean_size": 3.3, "mean_absolute_difference_in_changes_between_members_as_percent_of_their_mean_size": 0.0}}}]}